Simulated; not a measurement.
{"series": "The ideal strength of polar orthorhombic crystals in shear on (1 1 0) along [0 0 1]", "what_changes": "the crystal", "about": "These values are gathered from the members' own records, and the series may have further members that aren't given here. A pair of members is compared in the methods that have both. The methods disagree on it if two put it in opposite orders, each by more than any stated margin, and it's otherwise too close to tell if one is within that margin. Signs are counted likewise. A percentage is null where the mean size is within the margin. Agreement between methods doesn't show that they're right.", "quantities": [{"quantity": "the peak stress, in GPa", "methods_and_checks": ["The ideal strength is the first peak of the true stress against the engineering strain, along a path that keeps the cell's periodicity and the symmetry that the load leaves. It is an upper bound for a crystal with no defects, and real ones usually fail far below it. Each functional followed its own path in VASP 6.6.1 (a patched build), but any value of HSE06's is an estimate from a single point. On the cases calculated so far, the main method missed its check against published measurements, most of them taken from abstracts or at second hand: a crystal's lowest limit in shear differed from the stress at an indenter's first pop-in by 38% (1.9 GPa) at the median of 22 crystals, and was the higher in 12, and the order was right in 83% of the pairs whose measurements differ by over 30%."], "members": [{"member": "polar orthorhombic ZrO2", "note": "The functionals peak at very different strains, so they may not fail in the same way.", "r2SCAN": 5.61, "PBEsol": 6.07, "RPBE": 1.69, "HSE06": 5.4}, {"member": "polar orthorhombic HfO2", "note": "The functionals peak at very different strains, so they may not fail in the same way.", "r2SCAN": 7.24, "PBEsol": 7.54, "RPBE": 2.59, "HSE06": 6.6}], "agreement": {"margin": 0.2, "all methods": {"on_each_member's_sign": {"agree": 2, "disagree": 0}, "on_each_pair's_order": {"agree": 1, "disagree": 0}}, "PBEsol against r2SCAN": {"on_each_member's_sign": {"agree": 2, "disagree": 0}, "on_each_pair's_order": {"agree": 1, "disagree": 0}, "mean_difference": 0.38, "mean_absolute_difference_as_percent_of_the_mean_size": 5.9, "mean_absolute_difference_in_changes_between_members_as_percent_of_their_mean_size": 9.8}, "RPBE against r2SCAN": {"on_each_member's_sign": {"agree": 2, "disagree": 0}, "on_each_pair's_order": {"agree": 1, "disagree": 0}, "mean_difference": -4.29, "mean_absolute_difference_as_percent_of_the_mean_size": 66.7, "mean_absolute_difference_in_changes_between_members_as_percent_of_their_mean_size": 44.8}, "HSE06 against r2SCAN": {"on_each_member's_sign": {"agree": 2, "disagree": 0}, "on_each_pair's_order": {"agree": 1, "disagree": 0}, "mean_difference": -0.425, "mean_absolute_difference_as_percent_of_the_mean_size": 6.6, "mean_absolute_difference_in_changes_between_members_as_percent_of_their_mean_size": 26.4}}}, {"quantity": "the strain at the peak, in per cent", "methods_and_checks": ["The ideal strength is the first peak of the true stress against the engineering strain, along a path that keeps the cell's periodicity and the symmetry that the load leaves. It is an upper bound for a crystal with no defects, and real ones usually fail far below it. Each functional followed its own path in VASP 6.6.1 (a patched build), but any value of HSE06's is an estimate from a single point. On the cases calculated so far, the main method missed its check against published measurements, most of them taken from abstracts or at second hand: a crystal's lowest limit in shear differed from the stress at an indenter's first pop-in by 38% (1.9 GPa) at the median of 22 crystals, and was the higher in 12, and the order was right in 83% of the pairs whose measurements differ by over 30%."], "members": [{"member": "polar orthorhombic ZrO2", "note": "The functionals peak at very different strains, so they may not fail in the same way.", "r2SCAN": 7.9, "PBEsol": 8.8, "RPBE": 3.5}, {"member": "polar orthorhombic HfO2", "note": "The functionals peak at very different strains, so they may not fail in the same way.", "r2SCAN": 8.8, "PBEsol": 9.6, "RPBE": 4.4}], "agreement": {"margin": 2.0, "all methods": {"on_each_member's_sign": {"agree": 2, "disagree": 0}, "on_each_pair's_order": {"agree": 0, "disagree": 0, "too_close_to_tell": 1}}, "PBEsol against r2SCAN": {"on_each_member's_sign": {"agree": 2, "disagree": 0}, "on_each_pair's_order": {"agree": 0, "disagree": 0, "too_close_to_tell": 1}, "mean_difference": 0.85, "mean_absolute_difference_as_percent_of_the_mean_size": 10.2, "mean_absolute_difference_in_changes_between_members_as_percent_of_their_mean_size": null}, "RPBE against r2SCAN": {"on_each_member's_sign": {"agree": 2, "disagree": 0}, "on_each_pair's_order": {"agree": 0, "disagree": 0, "too_close_to_tell": 1}, "mean_difference": -4.4, "mean_absolute_difference_as_percent_of_the_mean_size": 52.7, "mean_absolute_difference_in_changes_between_members_as_percent_of_their_mean_size": null}}}]}